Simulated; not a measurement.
{"formula": "La2Al2GeS8", "space_group": "Cmc2_1", "property": "lattice thermal conductivity", "of": {"temperature_K": 600}, "method": {"name": "the phonons' Boltzmann equation with three-phonon, four-phonon and isotope scattering, and wave-like tunnelling between branches, on forces from r²SCAN", "program": "The DFT code, phono3py 4.13 and FourPhonon 1.3, with our own scripts for the force constants", "known_error": "In our test of r²SCAN near 300 K on 44 crystals that are bonded in three dimensions, it lay typically 13% above single crystals' measured values and 50% above polycrystals', and one in ten was off by a factor of 2."}, "notes": ["The crystal is taken as perfectly ordered, and any mixing of its elements on one kind of site, as in a solid solution, would usually lower the conductivity, and greatly if their masses differ widely.", "The conductivity is a mean over directions, for the perfect lattice as it is at 0 K, whether or not that survives to this temperature.", "The force constants were fitted to the forces in 70 randomly displaced supercells, with Born charges found by perturbation theory with r²SCAN.", "The strongest bonds set the cubic forces' share, which says little of a loosely held atom.", "The carriers' medians are weighted by the heat that each mode carries, and that of the free path needn't be the product of the other two. These medians follow whichever modes still carry the heat, so more scattering can raise them.", "Branches are counted from the lowest at each wavevector.", "The phonons' mesh has 270 wavevectors, and a listed mode's share of the heat is that of all its equivalent wavevectors together. The modes nearest Γ also stand for the longer waves that the mesh misses, so their shares, and those of the lowest frequencies, depend on the mesh.", "Tunnelling between branches is in the conductivity, and is left out of the shares of the heat and of the medians.", "Wavevectors q are in the reciprocal axes of the conventional cell.", "The remaining notes are on the crystal's structure and ground state.", "The gap in r²SCAN is typically 20 to 30% too narrow, by our tests."], "values": {"conductivity_W_per_m_K": 1.1, "conductivity_by_axis_W_per_m_K": {"a": 1.3, "b": 1.2, "c": 0.76}, "isotopically_pure_conductivity_W_per_m_K": 1.1, "conductivity_in_100_nm_grains_W_per_m_K": 0.88, "conductivity_by_axis_within_one_100_nm_grain_W_per_m_K": {"a": 1.0, "b": 0.99, "c": 0.63}, "frequency_below_which_heat_is_carried_in_100_nm_grains_cm-1": {"50%": 41, "90%": 155}, "percent_of_heat_by_the_lowest_three_branches_in_100_nm_grains": 66, "lattice_thermal_diffusivity_mm2_per_s": 0.62, "isochoric_heat_capacity_MJ_per_m3_K": 1.75, "heat_carriers": {"median_free_path_nm": 23, "median_speed_km_per_s": 2.4, "median_lifetime_ps": 7.0, "percent_of_heat_capacity_that_carries_half_the_heat": 0.37}, "frequency_below_which_heat_is_carried_cm-1": {"50%": 37, "90%": 128}, "percent_of_heat_by_frequency_cm-1": {"0 to 25": 29, "25 to 50": 42, "50 to 75": 13, "75 to 100": 4, "100 to 125": 2, "125 to 150": 2, "150 to 175": 1, "175 to 200": 1, "200 to 225": 0, "225 to 250": 1, "over 250": 4}, "percent_of_heat_by_branch": {"1": 21, "2": 30, "3": 22, "4": 3, "5": 2, "6": 2, "7 to 78": 19}, "modes_that_carry_the_most_heat": [{"branch": 3, "at": "q = (1/3, 0, 0)", "equivalent_wavevectors": 2, "frequency_cm-1": 34, "speed_km_per_s": 5.1, "lifetime_ps": 19, "percent_of_heat": 6.1}, {"branch": 3, "at": "q = (1/3, 0, 1/5)", "equivalent_wavevectors": 4, "frequency_cm-1": 40, "speed_km_per_s": 4.3, "lifetime_ps": 9.8, "percent_of_heat": 3.6}, {"branch": 2, "at": "q = (0, 1/9, 0)", "equivalent_wavevectors": 2, "frequency_cm-1": 19, "speed_km_per_s": 2.9, "lifetime_ps": 33, "percent_of_heat": 3.5}, {"branch": 2, "at": "q = (1/3, 0, 0)", "equivalent_wavevectors": 2, "frequency_cm-1": 19, "speed_km_per_s": 3.0, "lifetime_ps": 32, "percent_of_heat": 3.5}, {"branch": 3, "at": "q = (0, 1/9, 0)", "equivalent_wavevectors": 2, "frequency_cm-1": 33, "speed_km_per_s": 5.1, "lifetime_ps": 9.3, "percent_of_heat": 3.0}, {"branch": 2, "at": "q = (0, 1/9, 1/5)", "equivalent_wavevectors": 4, "frequency_cm-1": 24, "speed_km_per_s": 2.7, "lifetime_ps": 20, "percent_of_heat": 3.0}, {"branch": 2, "at": "q = (0, 0, 1/5)", "equivalent_wavevectors": 2, "frequency_cm-1": 15, "speed_km_per_s": 2.5, "lifetime_ps": 40, "percent_of_heat": 2.7}, {"branch": 3, "at": "q = (1/3, 1/9, 0)", "equivalent_wavevectors": 4, "frequency_cm-1": 47, "speed_km_per_s": 4.4, "lifetime_ps": 6.2, "percent_of_heat": 2.5}], "heat_capacity_weighted_anharmonic_linewidth_percent_of_frequency": 3.6, "cubic_forces_at_classical_thermal_displacements_percent_of_harmonic": 24, "four_phonon_percent_of_heat_carrying_phonons_scattering": 10, "tunnelling_percent_of_conductivity": 25}, "structure": {"cell": {"a": 17.71, "b": 5.822, "c": 11.518}, "sites": [["La", "8b", 0.1381, 0.0388, 0], ["Al", "8b", 0.1937, 0.4937, 0.2923], ["Ge", "4a", 0, 0.4215, 0.726], ["S", "4a", 0, 0.2035, 0.5706], ["S", "4a", 0, 0.2334, 0.8921], ["S", "8b", 0.0919, 0.3101, 0.2235], ["S", "8b", 0.1902, 0.1327, 0.7423], ["S", "8b", 0.1916, 0.4642, 0.4835]], "relaxed_in": "r²SCAN", "starting_structure": "a guess, made by putting other elements into another crystal's structure, and relaxing or resizing it with learned potentials"}, "ground_state": {"method": "r²SCAN", "program": "dft", "energy_above_hull_meV_per_atom": 0, "magnetic_order": "none"}, "notes_on_the_results": {"notes": ["The conductivity would be 9% higher without four-phonon scattering, and unchanged in the relaxation-time approximation.", "Our own correction for the longest sound waves, which phono3py's mesh samples poorly, gives 14% of the conductivity.", "The grains' walls are taken to scatter every phonon. The conductivity in grains includes 0.27 W/(m K) of tunnelling, which was calculated again with the walls' scattering added to the modes' widths. The values by axis within one grain include tunnelling.", "Tunnelling isn't calculated again for the mean values without four-phonon scattering and with one isotope of each element, but is held at 0.27 W/(m K).", "By the fitted force constants, the lowest optical mode at Γ is 47 cm⁻¹, with 72% of its kinetic energy on La and 19% on S; and the lowest mode of the waves that double the cell, at q = (0, 0, 1/2), is 31 cm⁻¹, moving the atoms mostly along b, with 48% of its kinetic energy on La, 34% on S and 13% on Ge. Under 40 cm⁻¹ the fit can be off by tens of cm⁻¹, and can hide a weak instability. A mode can be low because its atoms are heavy, so these shares needn't show which atom is held most loosely.", "A separate calculation of its harmonic spectrum, by frozen waves, found no imaginary mode at its own wavevectors."]}, "run_times": {"this_property": ["Drawing of randomly displaced supercells: 2 s on 4 vCPUs (AMD EPYC).", "r²SCAN single point, 74 runs: from 13 s (78 atoms, 4 k-points) to 78 s (130 atoms, 2×2×2 k-mesh) on 16 vCPUs (AMD EPYC), summing to 34 min.", "r²SCAN DFPT permittivity and Born charges with their ground state (26 atoms, 45 k-points, further k-points of its own for the field's response): 48 s on 16 vCPUs (AMD EPYC).", "phono3py and FourPhonon, phonon Boltzmann transport with three-phonon scattering and randomly sampled four-phonon processes, after a fit of force constants to given forces (26 atoms, 270 three-phonon q-points): 6.2 min on 16 vCPUs (AMD EPYC).", "Together these used 11 vCPU-hours."]}}